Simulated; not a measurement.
{"formula": "Sr4SnAt4", "space_group": "C2/m", "property": "orbital make-up of the electronic states", "method": {"name": "r²SCAN+rVV10, with Löwdin's projections of the states", "program": "our DFT code", "known_error": "In our tests on 61 crystals, our DFT code and VASP agreed within 0.05 eV on a centre and 1 point on a share nine times in ten, but another choice of orbitals often changes a share by 10 to 60% of itself, and typically moves a centre by 0.1 eV, or by 0.3 for an early metal's d and 0.7 for a metal's p."}, "notes": ["Our DFT code projects the states on free atoms' orbitals, made orthogonal by Löwdin's method, and our own script averages over energy, so counts and shares are approximate.", "A shell's centre is the mean energy of the middle 80% of its filled states, over all its element's atoms, and its marks are the means around their 10% and 90% points. Its count includes its share of the bonds, so a formally empty shell has one too.", "Energies are from the valence-band top, and states are counted down to −17 eV. A shell may have gaps between its marks, so its centre is a mean and needn't be a level. Weight in a distant band can pull a mark far out, and the centre too.", "The shares of the highest filled and the lowest empty state are means over any states that are degenerate with them. Those within 0.3 eV can differ, since a flatter band nearby can outweigh that state.", "The rest of the states lies in shells that aren't named, such as most elements' outer s, or in no orbital, as between the atoms. At the lowest empty state it is so large that the named shells are a poor description. Most metals' empty p shells aren't projected on, so their neighbours' counts and shares take in part of that weight.", "The empty d shell of Sr is projected on for the shares, and not for the counts.", "The d shell of Sr is wide enough to take in part of the neighbours' states, so its weight in the filled states can be too high.", "These states are calculated without spin–orbit coupling, which would split At 6p and Sn 5p.", "The remaining notes are on the crystal's structure and ground state.", "Nearly all the compounds of At from which the hull is built are copies of like elements' compounds, so a missing competing phase is likelier than usual.", "Spin–orbit coupling, left out unless a result names it, is strong in At. In our r²SCAN tests it raised four astatides' formation energies by 0.2 eV per At atom, lowered KAtF₄'s by as much, and narrowed the astatides' gaps by up to 0.9 eV."], "caution": "The crystal's structure or ground state is in some doubt; see the notes after the results.", "structure": {"cell": {"a": 15.951, "b": 4.88, "c": 11.686, "beta": 119.26}, "sites": [["Sr", "4i", 0.1825, 0, 0.2838], ["Sr", "4i", 0.4119, 0, 0.089], ["Sn", "2a", 0, 0, 0], ["At", "4i", 0.1903, 0, 0.7874], ["At", "4i", 0.3953, 0, 0.5809]], "relaxed_in": "r²SCAN+rVV10", "starting_structure": "a guess, made by putting other elements into a known structure and scaling its cell"}, "values": {"filled_shells": {"Sn 5s": {"electrons_per_atom": 1.7, "centre_eV": -6.41, "lower_mark_eV": -6.6, "upper_mark_eV": -5.4}, "Sn 5p": {"electrons_per_atom": 4.6, "centre_eV": -0.81, "lower_mark_eV": -1.3, "upper_mark_eV": -0.4}, "At 6p": {"electrons_per_atom": 5.7, "centre_eV": -4.22, "lower_mark_eV": -5.0, "upper_mark_eV": -3.6}}, "shares_within_0.3_eV_of_the_valence_band_top_percent": {"Sn 5p": 55, "Sr 4d": 40, "At 6p": 1, "the rest": 3}, "shares_within_0.3_eV_of_the_conduction_band_bottom_percent": {"Sr 4d": 84, "At 6p": 2, "Sn 5p": 1, "Sn 5s": 1, "the rest": 12}, "shares_of_the_highest_filled_state_percent": {"Sn 5p": 57, "Sr 4d": 40, "At 6p": 2, "the rest": 1}, "shares_of_the_lowest_empty_state_percent": {"Sr 4d": 9, "Sn 5s": 8, "At 6p": 3, "the rest": 80}}, "ground_state": {"method": "r²SCAN+rVV10", "program": "our DFT code", "energy_above_hull_meV_per_atom": 0, "magnetic_order": "none"}, "notes_on_the_results": {"notes": ["The remaining notes are on the crystal's structure and ground state.", "At its size, the gap in r²SCAN+rVV10 is typically 20 to 40% too narrow, by our tests, and can be under half the real one."]}, "run_times": {"this_property": ["Our DFT code, r²SCAN+rVV10 single point with density of states, 2 runs (9 atoms, 7×7×7 k-mesh, 13×13×13 k-mesh for the density of states): 3.1 to 4.0 min each on 16 vCPUs (Intel Xeon).", "Of these, the runs added for the analysis of the shells (methods run: r²SCAN+rVV10) used 50 vCPU-minutes.", "Of these, the runs added for the analysis of the band edges (methods run: r²SCAN+rVV10) used 64 vCPU-minutes.", "A calculation may also rest on runs that weren't added for it."]}}